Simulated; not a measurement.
{"series": "The ideal strength of rock-salt crystals in shear on (1 1 0) along [0 0 1]", "what_changes": "the crystal", "about": "These values are gathered from the members' own records, and the series may have further members that aren't given here. A pair of members is compared in the methods that have both. The methods disagree on it if two put it in opposite orders, each by more than any stated margin, and it's otherwise too close to tell if one is within that margin. Signs are counted likewise. A percentage is null where the mean size is within the margin. Agreement between methods doesn't show that they're right.", "quantities": [{"quantity": "the peak stress, in GPa", "methods_and_checks": [{"for": ["rock-salt MgO"], "about": "The ideal strength is the first peak of the true stress against the engineering strain, along a path that keeps the cell's periodicity and the symmetry that the load leaves. It is an upper bound for a crystal with no defects, and real ones usually fail far below it. Each functional followed its own path in VASP 6.6.1 (a patched build), but any value of HSE06's is an estimate from a single point. On the cases calculated so far, the main method missed its check against published measurements, most of them taken from abstracts or at second hand: a crystal's lowest limit in shear differed from the stress at an indenter's first pop-in by 38% (1.9 GPa) at the median of 22 crystals, and was the higher in 12, and the order was right in 83% of the pairs whose measurements differ by over 30%."}, {"for": ["rock-salt TiN", "rock-salt ZrN", "rock-salt NbN"], "about": "The ideal strength is the first peak of the true stress against the engineering strain, along a path that keeps the cell's periodicity and the symmetry that the load leaves. It is an upper bound for a crystal with no defects, and real ones usually fail far below it. Each functional followed its own path in VASP 6.6.1 (a patched build). On the cases calculated so far, the main method missed its check against published measurements, most of them taken from abstracts or at second hand: a crystal's lowest limit in shear differed from the stress at an indenter's first pop-in by 38% (1.9 GPa) at the median of 22 crystals, and was the higher in 12, and the order was right in 83% of the pairs whose measurements differ by over 30%."}], "members": [{"member": "rock-salt MgO", "note": "In r²SCAN the path becomes unstable at about 31.0% strain and 44.2 GPa, which is 98% of its highest stress, by a long elastic wave that runs along about (-0.6, -0.7, 0.4) in x, y and z and moves the atoms along (0.3, 0.3, 0.9). Beyond that the crystal would leave this path. It may fail there, or turn into a less symmetric form that carries more, which wasn't followed.", "r2SCAN": 45.2, "PBEsol": 40.4, "RPBE": 37.5, "HSE06": 44.3}, {"member": "rock-salt TiN", "note": "In r²SCAN the path becomes unstable at about 28.9% strain and 52.8 GPa, which is 84% of its highest stress, by a soft phonon at q = (0.5, 0, 0.5). Beyond that the crystal would leave this path. It may fail there, or turn into a less symmetric form that carries more, which wasn't followed.", "r2SCAN": 63.2, "PBEsol": 61.1, "RPBE": 55.8}, {"member": "rock-salt ZrN", "note": "In r²SCAN the path becomes unstable at about 34.5% strain and 47.6 GPa, which is 92% of its highest stress, by a soft phonon at q = (0.5, -0.5, 0). Beyond that the crystal would leave this path. It may fail there, or turn into a less symmetric form that carries more, which wasn't followed.", "r2SCAN": 51.7, "PBEsol": 50.2, "RPBE": 47.4}, {"member": "rock-salt NbN", "note": "In r²SCAN this structure is unstable, or nearly so, even with no load: its lowest phonon is 10.63i THz at q = (1, 0, 0), and its stiffness's least eigenvalue 65 GPa. So the values are those of a crystal that may distort only as far as its cell and symmetry allow. The peak is far out, so a distortion that the path forbids may well set in much earlier. In PBEsol the structure changes abruptly, or the stress dips, just past 48.1% strain and 61.5 GPa, so its highest stress may be another form's.", "r2SCAN": 61.4, "PBEsol": 61.5, "RPBE": 53.6}], "agreement": {"margin": 0.2, "all methods": {"on_each_member's_sign": {"agree": 4, "disagree": 0}, "on_each_pair's_order": {"agree": 5, "disagree": 1}}, "PBEsol against r2SCAN": {"on_each_member's_sign": {"agree": 4, "disagree": 0}, "on_each_pair's_order": {"agree": 5, "disagree": 1}, "mean_difference": -2.08, "mean_absolute_difference_as_percent_of_the_mean_size": 3.8, "mean_absolute_difference_in_changes_between_members_as_percent_of_their_mean_size": 24.0}, "RPBE against r2SCAN": {"on_each_member's_sign": {"agree": 4, "disagree": 0}, "on_each_pair's_order": {"agree": 6, "disagree": 0}, "mean_difference": -6.8, "mean_absolute_difference_as_percent_of_the_mean_size": 12.3, "mean_absolute_difference_in_changes_between_members_as_percent_of_their_mean_size": 17.0}}}, {"quantity": "the strain at the peak, in per cent", "methods_and_checks": [{"for": ["rock-salt MgO"], "about": "The ideal strength is the first peak of the true stress against the engineering strain, along a path that keeps the cell's periodicity and the symmetry that the load leaves. It is an upper bound for a crystal with no defects, and real ones usually fail far below it. Each functional followed its own path in VASP 6.6.1 (a patched build), but any value of HSE06's is an estimate from a single point. On the cases calculated so far, the main method missed its check against published measurements, most of them taken from abstracts or at second hand: a crystal's lowest limit in shear differed from the stress at an indenter's first pop-in by 38% (1.9 GPa) at the median of 22 crystals, and was the higher in 12, and the order was right in 83% of the pairs whose measurements differ by over 30%."}, {"for": ["rock-salt TiN", "rock-salt ZrN", "rock-salt NbN"], "about": "The ideal strength is the first peak of the true stress against the engineering strain, along a path that keeps the cell's periodicity and the symmetry that the load leaves. It is an upper bound for a crystal with no defects, and real ones usually fail far below it. Each functional followed its own path in VASP 6.6.1 (a patched build). On the cases calculated so far, the main method missed its check against published measurements, most of them taken from abstracts or at second hand: a crystal's lowest limit in shear differed from the stress at an indenter's first pop-in by 38% (1.9 GPa) at the median of 22 crystals, and was the higher in 12, and the order was right in 83% of the pairs whose measurements differ by over 30%."}], "members": [{"member": "rock-salt MgO", "note": "In r²SCAN the path becomes unstable at about 31.0% strain and 44.2 GPa, which is 98% of its highest stress, by a long elastic wave that runs along about (-0.6, -0.7, 0.4) in x, y and z and moves the atoms along (0.3, 0.3, 0.9). Beyond that the crystal would leave this path. It may fail there, or turn into a less symmetric form that carries more, which wasn't followed.", "r2SCAN": 33.8, "PBEsol": 33.5, "RPBE": 31.5}, {"member": "rock-salt TiN", "note": "In r²SCAN the path becomes unstable at about 28.9% strain and 52.8 GPa, which is 84% of its highest stress, by a soft phonon at q = (0.5, 0, 0.5). Beyond that the crystal would leave this path. It may fail there, or turn into a less symmetric form that carries more, which wasn't followed.", "r2SCAN": 38.5, "PBEsol": 42.0, "RPBE": 38.5}, {"member": "rock-salt ZrN", "note": "In r²SCAN the path becomes unstable at about 34.5% strain and 47.6 GPa, which is 92% of its highest stress, by a soft phonon at q = (0.5, -0.5, 0). Beyond that the crystal would leave this path. It may fail there, or turn into a less symmetric form that carries more, which wasn't followed.", "r2SCAN": 42.0, "PBEsol": 40.9, "RPBE": 40.2}, {"member": "rock-salt NbN", "note": "In r²SCAN this structure is unstable, or nearly so, even with no load: its lowest phonon is 10.63i THz at q = (1, 0, 0), and its stiffness's least eigenvalue 65 GPa. So the values are those of a crystal that may distort only as far as its cell and symmetry allow. The peak is far out, so a distortion that the path forbids may well set in much earlier. In PBEsol the structure changes abruptly, or the stress dips, just past 48.1% strain and 61.5 GPa, so its highest stress may be another form's.", "r2SCAN": 48.1, "PBEsol": 49.0, "RPBE": 46.1}], "agreement": {"margin": 2.0, "all methods": {"on_each_member's_sign": {"agree": 4, "disagree": 0}, "on_each_pair's_order": {"agree": 5, "disagree": 0, "too_close_to_tell": 1}}, "PBEsol against r2SCAN": {"on_each_member's_sign": {"agree": 4, "disagree": 0}, "on_each_pair's_order": {"agree": 5, "disagree": 0, "too_close_to_tell": 1}, "mean_difference": 0.75, "mean_absolute_difference_as_percent_of_the_mean_size": 3.6, "mean_absolute_difference_in_changes_between_members_as_percent_of_their_mean_size": 32.3}, "RPBE against r2SCAN": {"on_each_member's_sign": {"agree": 4, "disagree": 0}, "on_each_pair's_order": {"agree": 5, "disagree": 0, "too_close_to_tell": 1}, "mean_difference": -1.52, "mean_absolute_difference_as_percent_of_the_mean_size": 3.8, "mean_absolute_difference_in_changes_between_members_as_percent_of_their_mean_size": 15.3}}}]}